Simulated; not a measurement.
{"material": "amorphous Al₅₈Si₃₇La₅ oxynitride with 40% N", "family": "silicate, aluminate and oxynitride glasses", "design": {"Al": 58, "Mg": 0, "Sr": 0, "La": 5, "Y": 0, "Sc": 0, "Ta": 0, "Ti": 0, "nitrogen": 40}, "nominal_atomic_percent": {"Al": 24.12, "Si": 15.39, "La": 2.08, "O": 35.04, "N": 23.36}, "method": "One small cell of this glass, which a learned potential quenched from the melt. r²SCAN in the DFT code relaxed the atoms without spin, in a cell whose volume the potential had set, and HSE06 was run on the result. A gap lies between a cell's highest filled and lowest empty levels at Γ, so tail and defect states count. The formation energy is from the elements' crystals and O₂ and N₂ molecules, with no correction. The quench is many orders of magnitude faster than any real melt's, and the glass has no hydrogen or pores, so a deposited film may be denser or lighter. This composition may crystallise, unmix or lose nitrogen when it is really melted.", "check_against_measurements": "None of these values has been checked against measurements.", "atoms_in_the_cell": {"Al": 19, "La": 1, "N": 18, "O": 27, "Si": 12}, "shows_crystalline_order": false, "formation_energy_ev_per_atom": -2.264, "r2scan_gap_ev": 3.18, "hse06_gap_ev": 4.087, "relaxation": {"converged": true, "steps": 6, "energy_change_ev": -0.076, "largest_force_left_ev_per_angstrom": 0.04}, "structure_from_the_learned_potential": {"cubic_cell_side_angstrom": 9.68, "positions_angstrom": {"Al": [[6.564, 3.205, 7.722], [4.837, 8.758, 3.373], [6.094, 3.326, 4.106], [7.288, 6.358, 3.665], [9.455, 0.981, 5.661], [3.029, 5.967, 6.418], [3.321, 4.365, 3.66], [2.166, 0.953, 7.774], [7.836, 5.463, 0.108], [0.698, 3.843, 0.478], [0.86, 2.669, 3.257], [0.111, 7.18, 5.678], [9.512, 8.691, 3.543], [4.224, 0.436, 0.29], [0.967, 0.826, 0.687], [2.931, 0.916, 3.081], [6.607, 2.237, 0.554], [4.184, 3.332, 6.434], [8.89, 2.197, 8.159]], "La": [[7.452, 8.733, 8.701]], "N": [[4.356, 6.836, 7.389], [9.663, 3.893, 2.163], [2.539, 3.994, 0.296], [5.632, 7.08, 3.156], [2.866, 9.208, 6.978], [9.607, 2.599, 4.803], [7.596, 4.505, 4.325], [7.206, 5.38, 1.92], [7.017, 2.612, 2.499], [3.3, 9.273, 4.238], [6.091, 0.388, 3.898], [4.903, 4.176, 8.054], [0.616, 9.11, 5.152], [9.602, 5.324, 6.018], [5.096, 9.03, 8.897], [4.556, 5.869, 0.606], [5.725, 2.43, 5.823], [3.568, 4.593, 5.391]], "O": [[7.155, 3.773, 9.463], [8.567, 7.349, 4.297], [0.76, 7.961, 2.324], [2.509, 0.823, 9.521], [2.007, 7.103, 5.487], [1.305, 1.126, 2.354], [8.19, 3.364, 6.948], [6.823, 0.51, 1.131], [9.534, 7.254, 7.503], [2.706, 2.692, 3.467], [4.116, 0.149, 1.986], [1.773, 6.697, 0.364], [6.7, 6.289, 8.675], [3.167, 2.446, 7.667], [5.01, 4.356, 3.009], [1.971, 5.401, 7.697], [4.775, 2.216, 0.184], [5.528, 9.158, 6.338], [0.12, 2.225, 9.666], [7.805, 0.566, 6.113], [9.452, 4.844, 8.943], [2.688, 5.524, 2.542], [0.233, 9.088, 0.05], [8.721, 6.998, 0.466], [7.229, 1.614, 8.516], [0.479, 1.303, 7.308], [8.637, 0.375, 3.024]], "Si": [[2.294, 8.756, 5.428], [5.108, 5.897, 8.58], [8.845, 3.957, 5.481], [8.054, 4.019, 2.626], [0.401, 5.674, 7.613], [6.264, 0.716, 5.56], [3.752, 3.277, 9.044], [5.472, 5.754, 2.088], [2.862, 5.586, 0.942], [0.484, 7.628, 0.79], [4.409, 8.558, 7.448], [7.162, 0.882, 2.699]]}}, "structure_relaxed_by_dft": {"cubic_cell_side_angstrom": 9.68, "positions_angstrom": {"Al": [[6.558, 3.185, 7.712], [4.827, 8.758, 3.374], [6.086, 3.366, 4.119], [7.289, 6.371, 3.645], [9.449, 0.978, 5.636], [3.044, 5.966, 6.412], [3.324, 4.384, 3.661], [2.163, 0.934, 7.774], [7.834, 5.457, 0.106], [0.698, 3.844, 0.467], [0.87, 2.674, 3.248], [0.116, 7.177, 5.68], [9.514, 8.69, 3.545], [4.225, 0.435, 0.305], [0.965, 0.822, 0.696], [2.939, 0.925, 3.093], [6.605, 2.241, 0.564], [4.179, 3.335, 6.424], [8.889, 2.194, 8.141]], "La": [[7.417, 8.712, 8.716]], "N": [[4.37, 6.848, 7.37], [9.665, 3.89, 2.157], [2.539, 3.999, 0.302], [5.631, 7.084, 3.128], [2.874, 9.206, 6.971], [9.624, 2.598, 4.8], [7.611, 4.512, 4.321], [7.209, 5.371, 1.919], [7.006, 2.612, 2.524], [3.293, 9.272, 4.239], [6.1, 0.352, 3.904], [4.904, 4.18, 8.05], [0.613, 9.107, 5.159], [9.627, 5.317, 6.017], [5.078, 9.01, 8.924], [4.54, 5.885, 0.592], [5.724, 2.42, 5.814], [3.6, 4.605, 5.383]], "O": [[7.158, 3.767, 9.462], [8.564, 7.352, 4.305], [0.758, 7.925, 2.348], [2.504, 0.815, 9.521], [2.017, 7.099, 5.48], [1.313, 1.13, 2.357], [8.179, 3.359, 6.937], [6.821, 0.525, 1.14], [9.564, 7.26, 7.503], [2.708, 2.71, 3.472], [4.123, 0.179, 1.995], [1.742, 6.678, 0.368], [6.696, 6.276, 8.671], [3.165, 2.442, 7.666], [5.004, 4.355, 2.995], [1.988, 5.421, 7.695], [4.776, 2.214, 0.177], [5.549, 9.167, 6.382], [0.12, 2.222, 9.654], [7.806, 0.581, 6.094], [9.455, 4.854, 8.939], [2.687, 5.54, 2.544], [0.23, 9.079, 0.081], [8.695, 6.994, 0.487], [7.222, 1.611, 8.511], [0.478, 1.304, 7.291], [8.636, 0.368, 3.006]], "Si": [[2.284, 8.75, 5.429], [5.101, 5.904, 8.566], [8.859, 3.963, 5.476], [8.052, 4.013, 2.63], [0.42, 5.686, 7.612], [6.261, 0.701, 5.559], [3.751, 3.276, 9.039], [5.471, 5.748, 2.073], [2.852, 5.599, 0.946], [0.468, 7.617, 0.815], [4.401, 8.565, 7.46], [7.16, 0.881, 2.714]]}}, "run_times": ["a learned potential's quench at 7 K/ps in LAMMPS, 4 melts to a run, 4 runs (399 atoms): 3,463 to 5,687 s each on 4 vCPUs (AMD EPYC, Intel Xeon).", "a learned potential's quench of 6 small cells in LAMMPS (77 atoms): 258 s on 4 vCPUs (AMD EPYC).", "r²SCAN relaxation, 6 runs (77 to 82 atoms): 13 to 50 s each on 16 vCPUs (AMD EPYC, Intel Xeon).", "r²SCAN single point, 6 runs (77 to 82 atoms): 6 to 18 s each on 16 vCPUs (AMD EPYC, Intel Xeon).", "HSE06 single point, 6 runs (77 to 82 atoms): 11 to 38 s each on 16 vCPUs (AMD EPYC, Intel Xeon)."]}